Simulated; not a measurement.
{"material": "Cmcm HfGe₂(010) on F-43m CdS(100)", "family": "metals on semiconductors and insulators", "design": {"substrate": "CdS F-43m", "film": "HfGe2", "fit": 1}, "method": "One abrupt interface between two stoichiometric slabs in vacuum, at 0 K, with the film strained to the substrate. Indices are on the axes of each space group's standard setting. Each crystal was relaxed beforehand in r²SCAN+rVV10 in VASP. The learned potential PET-MAD ranked its faces and endings, and with D3 chose the arrangement, and but for magnetic metals and some other magnets set the film's thinning and inner displacements and each slab's far face, which DFT holds as they are. r²SCAN+rVV10 in our DFT code (PAW, 480 eV, dipole correction) relaxed up to 6 Å on each side of the interface, and the same atoms of each slab alone, for up to three pairs of endings. The values are those of the pair with the highest work of separation less the cost of its two cuts, which is the potential's less what the bare slabs gain in DFT. Band edges are those of the unstrained bulk crystals in HSE06, plus any spin–orbit shift from r²SCAN in VASP, lined up by the atoms' potentials in each slab's middle, and followed to the interface along any field there.", "check_against_measurements": {"summary": "The barriers were compared with published measurements on 249 pairs, whatever face was measured and with a pair's two barriers related by its measured gap, and were 0.45 eV off for electrons and 0.53 for holes (root mean square), with the largest misses on wide gaps. Their differences between two substrates under one metal beat predicting none, though for electrons only narrowly without the gaps of over 5 eV, but those between two metals on one substrate didn't: they were 0.44 eV off against 0.38, though 70% of those measured at 0.2 eV or more had the right sign. The works were compared with those of 62 pairs, mostly from liquid drops on ceramics or glass and then raised by 28% (the median by which the solid metals' calculated surface energies exceed their liquids' measured surface tensions), and were 0.76 J/m² too high on average, most of all on nitrides, SiC and diamond, and their differences were worse than predicting none (1.04 against 0.54 J/m²). The dipole is unchecked. Where two metals' barriers were calculated to differ by 0.65 eV or more, the measured difference was typically a third of that, so a ranking of metals is the calculation's, and may not hold in real contacts. The 25 electron barriers that were calculated at 0.6 eV or less, with 1.5 eV or more for holes, were 0.5 eV too low on average. About a fifth of the library was added after this comparison: most of its magnets, ordered alloys and semimetals, every crystal of over 24 atoms, and those with Pr, Nd or a noble gas. Eleven electron barriers with those metals, seven of them Cr's, were then 0.77 eV off, or 0.43 without Cr on BN, which was 2.2 eV too low. Three more were stopped unfinished.", "properties": {"electron barrier": {"bar": "missed, with an error in a change of substrate of 0.63 eV, against a bar of 0.40 and 1.31 for predicting no change", "least_change_taken_as_resolved": "0.65 eV"}, "hole barrier": {"bar": "missed, with an error in a change of substrate of 0.80 eV, against a bar of 0.40 and 1.71 for predicting no change", "least_change_taken_as_resolved": "0.8 eV"}}, "failed": {"a barrier's change between two metals on one substrate": "an error of 0.44 eV, against a bar of 0.40 and 0.38 for predicting no change", "work of separation": "an error in a change of 1.04 J/m², against a bar of 0.45 and 0.54 for predicting no change"}}, "known_limit": "Against measurements of liquid metals on crystals with a gap, this method's works of separation did worse than predicting no change. They are those of ideal, clean faces, and can be many times the measured ones, above all on diamond, SiC and nitrides. Our DFT code often warns that a k-mesh, which is shifted off Γ, lacks the crystal's symmetry. For 107 bulk crystals with that warning, the HSE06 gaps were within 0.1 eV of VASP's. Its effect on the slabs is untested.", "warnings": ["Nothing tests how far the two crystals would react in time, or whether this interface could be grown. Other faces, endings or oxygen contents can give very different values."], "caution": "Some of these results are doubtful; see the notes after them.", "substrate": {"formula": "CdS", "space_group": "F-43m", "lattice_lengths_A": [5.862, 5.862, 5.862], "face": "(100)", "cells_in_the_ending": 2, "outer_planes_before_relaxing": "S, Cd₂ at 1.5 Å, S₂ at 2.9 Å", "on_the_relaxed_bare_face": "each element's outermost atom lies at a depth of 0.0 Å for S and 1.7 Å for Cd", "hse06_gap_eV": 2.11, "r2scan_rvv10_gap_without_spin_orbit_coupling_eV": 1.5, "spin_orbit_coupling_included": true, "bare_ionisation_energy_eV": 7.82, "bare_electron_affinity_eV": 5.71}, "film": {"formula": "HfGe2", "space_group": "Cmcm", "lattice_lengths_A": [3.78, 14.938, 3.733], "face": "(010)", "cells_in_the_ending": 1, "outer_planes_before_relaxing": "Hf, Ge at 0.7 Å, Ge at 2.5 Å", "on_the_relaxed_bare_face": "each element's outermost atom lies at a depth of 0.0 Å for Ge and 0.2 Å for Hf", "note": "The lattice lengths are the unstrained crystal's, and the bare levels the strained film's.", "bare_work_function_eV": 3.89}, "fit": "5 cells of HfGe₂(010) on 4 of CdS(100), with [201] along [01-1], in 68.7 Å² and 124 atoms; the film is strained by −0.7% and −1.9% in the plane and +1.3% along its normal", "values": {"electron_barrier_eV": 0.79, "hole_barrier_eV": 1.32, "work_of_separation_J_per_m2": 1.89, "shortest_distance_across_A": 2.55, "interface_dipole_eV": -2.61}, "standard_errors": {}, "definitions": {"electron_barrier_eV": "The substrate's conduction edge less the Fermi level.", "hole_barrier_eV": "The Fermi level less the substrate's valence edge.", "work_of_separation_J_per_m2": "The energy to part the interface into two relaxed slabs, with the film still strained.", "shortest_distance_across_A": "The shortest distance between an atom of the substrate and one of the film.", "interface_dipole_eV": "How far joining raises the film's levels against the substrate's, from where a common vacuum level puts them."}, "search": ["the learned potential PET-MAD, with D3's dispersion, relaxed 48 placings of 4 pairs of endings, and has a work of separation of 1.60 J/m² for this one", "CdS(100) is made neutral by a partly filled outer plane, and ends, before relaxing and in 2 cells of its face, in S, Cd₂ at 1.5 Å, S₂ at 2.9 Å", "HfGe₂ ends, before relaxing and in one cell of its face, in Hf, Ge at 0.7 Å, Ge at 2.5 Å"], "other_endings": ["in the same DFT with CdS ending in Cd, S₂ at 1.5 Å, Cd₂ at 2.9 Å, which ranks 0.20 J/m² behind: electron barrier 0.16 eV, hole barrier 1.95 eV, dipole −0.37 eV and work of separation 1.40 J/m², with a bare ionisation energy of 6.21 eV for CdS and Hf–S nearest across (its joined cell's furthest atom, of S, moved 1.98 Å; less sure, for charge in r²SCAN's own bands, a rearranged joined cell and a rearranged bare slab)", "in the same DFT with HfGe₂ ending in Ge₂, Hf at 2.2 Å, Ge at 2.9 Å, which ranks 0.89 J/m² behind: electron barrier 0.20 eV, hole barrier 1.91 eV, dipole −0.86 eV and work of separation 1.05 J/m², with a bare work function of 5.05 eV for HfGe₂ and Ge–S nearest across (its joined cell's furthest atom, of S, moved 0.59 Å; less sure, for charge in r²SCAN's own bands)"], "bonding": "shortest distance across 2.55 Å (Hf–S, the film's atom first); contacts within 1.17 times their covalent radii and 0.7 Å of both atoms' shortest: Hf–S 5.8 per nm² at 2.55–2.56 Å, Ge–Cd 2.9 per nm² at 2.74 Å, Hf–Cd 5.8 per nm² at 3.09–3.25 Å", "structure": {"cell_A": [[0.0, 8.29, 0.0], [-8.29, 0.0, 0.0], [0.0, 0.0, 51.2]], "symbols": "S Cd Cd S S Cd Cd S S Cd Cd S S Cd Cd S S Cd Cd S S Cd Cd S S Cd Cd S S Cd Cd S S Cd Cd S S Cd Cd S S Cd Cd S S Cd Cd S S Cd Cd S S Cd Cd S S Cd Cd S S Cd Cd S Ge Ge Hf Ge Ge Hf Ge Ge Hf Ge Ge Hf Ge Ge Hf Ge Ge Hf Ge Ge Hf Ge Ge Hf Ge Ge Hf Ge Ge Hf Ge Ge Hf Ge Ge Hf Ge Ge Hf Ge Ge Hf Ge Ge Hf Ge Ge Hf Ge Ge Hf Ge Ge Hf Ge Ge Hf Ge Ge Hf", "substrate_atoms": 64, "positions_from_the_learned_potential_A": [[-6.32, 4.14, 6.74], [-6.19, 2.54, 8.5], [-2.04, 1.6, 8.49], [-8.28, 2.07, 9.9], [-8.27, 6.22, 9.9], [-8.27, 8.29, 11.38], [-0.02, 4.15, 11.37], [-6.22, 4.15, 12.83], [-2.07, 4.15, 12.83], [-2.07, 6.22, 14.29], [-2.07, 2.07, 14.29], [-0.0, 2.07, 15.76], [-0.0, 6.22, 15.76], [-4.15, 4.15, 17.23], [0.0, 4.15, 17.23], [-6.22, 4.15, 18.69], [-2.07, 4.15, 18.69], [-6.22, 2.07, 20.16], [-2.07, 2.07, 20.16], [-0.0, 2.07, 21.62], [-0.0, 6.22, 21.62], [-4.15, 4.15, 23.09], [0.0, 4.15, 23.09], [-6.22, 4.15, 24.55], [-2.07, 4.15, 24.55], [-2.03, 6.18, 26.02], [-2.12, 2.11, 26.02], [-8.28, 2.31, 27.4], [-8.28, 6.24, 27.52], [-0.32, 0.2, 28.66], [-7.67, 4.22, 29.12], [-2.07, 4.15, 29.91], [-2.17, 8.28, 6.74], [-2.05, 6.68, 8.5], [-6.19, 5.75, 8.49], [-4.14, 6.21, 9.9], [-4.13, 2.08, 9.9], [-4.13, 4.14, 11.38], [-4.17, 0.0, 11.37], [-2.07, 0.0, 12.83], [-6.22, 0.0, 12.83], [-6.22, 2.07, 14.29], [-6.22, 6.22, 14.29], [-4.15, 6.22, 15.76], [-4.15, 2.07, 15.76], [0.0, 0.0, 17.23], [-4.15, 0.0, 17.23], [-2.07, 0.0, 18.69], [-6.22, 0.0, 18.69], [-2.07, 6.22, 20.16], [-6.22, 6.22, 20.16], [-4.15, 6.22, 21.62], [-4.15, 2.07, 21.62], [0.0, 0.0, 23.09], [-4.15, 0.0, 23.09], [-2.07, 0.0, 24.55], [-6.22, 0.0, 24.55], [-6.18, 2.06, 26.01], [-6.26, 6.23, 26.0], [-4.16, 5.99, 27.41], [-4.15, 2.05, 27.52], [-4.77, 4.07, 29.12], [-3.84, 8.09, 28.66], [-6.22, 0.01, 29.85], [-5.39, 2.5, 44.46], [-6.22, 0.02, 44.43], [-7.04, 1.66, 42.14], [-4.56, 0.83, 41.72], [-7.88, 3.32, 39.84], [-5.39, 2.5, 39.11], [-4.56, 0.84, 36.95], [-7.05, 1.66, 36.94], [-6.22, 0.01, 34.78], [-5.38, 2.51, 34.04], [-7.07, 1.71, 32.27], [-6.22, 4.15, 31.85], [-3.73, 7.47, 44.46], [-4.56, 4.99, 44.43], [-5.39, 6.64, 42.14], [-2.9, 5.81, 41.72], [-6.22, 0.01, 39.84], [-3.73, 7.47, 39.11], [-2.9, 5.81, 36.95], [-5.39, 6.64, 36.94], [-4.54, 5.02, 34.8], [-3.62, 7.52, 33.88], [-5.36, 6.58, 32.28], [-4.56, 0.73, 31.69], [-2.07, 4.16, 44.46], [-2.9, 1.67, 44.43], [-3.73, 3.32, 42.14], [-1.24, 2.49, 41.72], [-4.56, 4.98, 39.84], [-2.07, 4.15, 39.11], [-1.24, 2.49, 36.95], [-3.73, 3.32, 36.94], [-2.91, 1.68, 34.81], [-2.08, 4.15, 33.94], [-3.79, 3.24, 32.14], [-2.85, 5.82, 31.7], [-0.41, 0.84, 44.46], [-1.24, 6.65, 44.43], [-2.07, 0.0, 42.14], [-7.87, 7.46, 41.72], [-2.9, 1.67, 39.84], [-0.42, 0.84, 39.11], [-7.88, 7.47, 36.95], [-2.07, 0.0, 36.94], [-1.24, 6.62, 34.81], [-0.53, 0.78, 33.87], [-2.07, 0.0, 30.72], [-1.3, 2.48, 31.71], [-7.05, 5.82, 44.46], [-7.87, 3.33, 44.43], [-0.41, 4.98, 42.14], [-6.22, 4.15, 41.72], [-1.25, 6.64, 39.84], [-7.05, 5.81, 39.11], [-6.22, 4.15, 36.95], [-0.42, 4.98, 36.94], [-7.89, 3.28, 34.8], [-7.06, 5.8, 34.06], [-0.37, 5.06, 32.18], [-7.87, 7.56, 31.69]], "relaxed_positions_A": [[-6.32, 4.14, 6.74], [-6.19, 2.54, 8.5], [-2.04, 1.6, 8.49], [-8.28, 2.07, 9.9], [-8.27, 6.22, 9.9], [-8.27, 8.29, 11.38], [-0.02, 4.15, 11.37], [-6.22, 4.15, 12.83], [-2.07, 4.15, 12.83], [-2.07, 6.22, 14.29], [-2.07, 2.07, 14.29], [0.0, 2.07, 15.76], [0.0, 6.22, 15.76], [-4.15, 4.15, 17.23], [0.0, 4.15, 17.23], [-6.22, 4.15, 18.69], [-2.07, 4.15, 18.69], [-6.22, 2.07, 20.16], [-2.07, 2.07, 20.16], [0.0, 2.07, 21.62], [0.0, 6.22, 21.62], [-4.15, 4.15, 23.09], [0.0, 4.15, 23.09], [-6.22, 4.15, 24.55], [-2.07, 4.15, 24.55], [-2.04, 6.18, 26.02], [-2.11, 2.11, 26.02], [-8.28, 2.34, 27.41], [-8.28, 6.29, 27.52], [-0.31, 0.24, 28.69], [-7.7, 4.29, 29.13], [-2.07, 4.15, 29.84], [-2.17, 8.28, 6.74], [-2.05, 6.68, 8.5], [-6.19, 5.75, 8.49], [-4.14, 6.21, 9.9], [-4.13, 2.08, 9.9], [-4.13, 4.14, 11.38], [-4.17, 0.0, 11.37], [-2.07, 0.0, 12.83], [-6.22, 0.0, 12.83], [-6.22, 2.07, 14.29], [-6.22, 6.22, 14.29], [-4.15, 6.22, 15.76], [-4.15, 2.07, 15.76], [0.0, 0.0, 17.23], [-4.15, 0.0, 17.23], [-2.07, 0.0, 18.69], [-6.22, 0.0, 18.69], [-2.07, 6.22, 20.16], [-6.22, 6.22, 20.16], [-4.15, 6.22, 21.62], [-4.15, 2.07, 21.62], [0.0, 0.0, 23.09], [-4.15, 0.0, 23.09], [-2.07, 0.0, 24.55], [-6.22, 0.0, 24.55], [-6.19, 2.05, 26.01], [-6.24, 6.24, 26.01], [-4.16, 5.96, 27.41], [-4.15, 2.0, 27.52], [-4.74, 4.0, 29.13], [-3.84, 8.05, 28.69], [-6.22, 0.0, 29.86], [-5.39, 2.5, 44.46], [-6.22, 0.02, 44.43], [-7.04, 1.66, 42.14], [-4.56, 0.83, 41.72], [-7.88, 3.32, 39.85], [-5.39, 2.49, 39.12], [-4.56, 0.83, 36.95], [-7.05, 1.66, 36.94], [-6.22, 0.0, 34.78], [-5.38, 2.51, 34.11], [-7.09, 1.73, 32.33], [-6.22, 4.15, 31.84], [-3.73, 7.47, 44.46], [-4.56, 4.99, 44.43], [-5.39, 6.63, 42.14], [-2.9, 5.8, 41.72], [-6.22, 0.01, 39.85], [-3.73, 7.47, 39.12], [-2.9, 5.81, 36.95], [-5.39, 6.64, 36.94], [-4.54, 5.01, 34.79], [-3.61, 7.51, 33.86], [-5.34, 6.57, 32.33], [-4.6, 0.74, 31.69], [-2.07, 4.16, 44.46], [-2.9, 1.67, 44.43], [-3.73, 3.32, 42.14], [-1.24, 2.49, 41.72], [-4.56, 4.98, 39.85], [-2.07, 4.15, 39.12], [-1.24, 2.49, 36.95], [-3.73, 3.32, 36.94], [-2.91, 1.67, 34.82], [-2.07, 4.15, 33.98], [-3.78, 3.23, 32.24], [-2.84, 5.78, 31.66], [-0.41, 0.84, 44.46], [-1.24, 6.65, 44.43], [-2.07, 0.0, 42.14], [-7.87, 7.46, 41.72], [-2.9, 1.67, 39.85], [-0.42, 0.84, 39.12], [-7.88, 7.47, 36.95], [-2.07, 0.0, 36.94], [-1.24, 6.62, 34.82], [-0.54, 0.78, 33.86], [-2.07, 0.0, 30.77], [-1.3, 2.52, 31.65], [-7.05, 5.81, 44.46], [-7.87, 3.33, 44.43], [-0.41, 4.98, 42.14], [-6.22, 4.15, 41.72], [-1.25, 6.64, 39.85], [-7.05, 5.81, 39.12], [-6.22, 4.15, 36.95], [-0.42, 4.98, 36.94], [-7.9, 3.29, 34.79], [-7.06, 5.79, 34.11], [-0.37, 5.07, 32.25], [-7.84, 7.56, 31.69]], "largest_force_eV_per_A": 0.045}, "notes_on_the_results": {"warnings": ["CdS's bare levels, and so the dipole, are those of its partly filled plane, and may be far from a real surface's. So may the line-up, where the crystals hardly bond.", "The joined cell has rearranged, moving an atom of Ge in HfGe₂ by 1.5 Å, and another search could end elsewhere."]}, "run_times": ["structure search with the learned potential PET-MAD and D3 (124 atoms): 268 s on 16 vCPUs (AMD EPYC).", "r²SCAN+rVV10 potentials and edges of a bulk crystal in our DFT code (2 atoms): 13 s on 16 vCPUs (Intel Xeon).", "HSE06 band edges of a bulk crystal in our DFT code (2 atoms): 7 s on 16 vCPUs (Intel Xeon).", "r²SCAN+rVV10 relaxation of a slab in our DFT code, 8 runs (60 to 124 atoms): 26 to 891 s each on 16 vCPUs (AMD EPYC, Intel Xeon).", "r²SCAN+rVV10 single point of a slab in our DFT code, 7 runs (60 to 124 atoms): 74 to 671 s each on 16 vCPUs (AMD EPYC, Intel Xeon)."]}